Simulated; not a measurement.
{"reaction": "TaBr2I3 + HI → TaBrI4 + HBr", "what": "Protolysis in the gas: the I of HI takes the place of Br on Ta, and that leaves with its H.", "about": "One reaction of two uncharged molecules in the gas. The first is a precursor for atomic layer or chemical vapour deposition, a fragment of one or the product of its earlier exchanges, and the other a co-reactant, etchant, by-product or radical that it may meet. Such reactions run where doses overlap, and are only analogues of those on a surface. The reaction was listed by rule, so the same pair may react faster in another way, and its molecules may never have been made. Each is taken as a monomer, though some, such as BH3 and many of Al's, dimerise. Formulas show which atoms are joined, and no multiple bonds.", "method": {"program": "PySCF 2.15.1, in Gaussian basis sets with density fitting. Elements beyond Kr have scalar-relativistic core potentials, and lighter ones no relativity.", "search": "The learned potential OrbMol-v2 searched each molecule's shapes, conformers and spins. It sought the path from random guesses with the bonds half made, and by drawing the free molecules together, and followed each saddle down on both sides. Isomers of one complex are taken to interconvert freely.", "structures": "The lowest few forms of each molecule and the lowest path's saddles were relaxed in ωB97X-D3(BJ), in def2-TZVP with def2-SVP on C and H. So were that path's intermediates, and the reactants' complex and the deepest one where the potential binds them by over 34 kJ/mol, in one whole spin. That functional also gave the harmonic vibrations (by finite differences), the dipoles, the Mayer bond orders and the Hirshfeld charges, whose free atoms are spherical, spin-restricted Hartree–Fock ones.", "energies": "Single points on those structures in def2-TZVPD, with no counterpoise correction. ωB97M-V is the main method, and each molecule has the spin that is lowest in it. Open shells are unrestricted, and so is a singlet saddle, pair's complex or molecule with a partly filled d shell, where ωB97X-D3(BJ) finds that lower. Those states were tested for stability only in that functional, from which the others start. The d⁰ molecules of Cr, Ru and Os were tested too, unless a doubt says otherwise, but are taken as open shells only where all four functionals prefer that by 8 kJ/mol or more, since exact exchange favours it. Other singlet molecules are restricted and untested. r²SCAN has no exact exchange, and usually puts barriers too low. Spin–orbit coupling is left out, but for the levels of free O, OH and halogen atoms, which are from separate first-order PBE0 runs in our DFT code.", "CCSD(T)": "On restricted Hartree–Fock orbitals with a frozen core, in def2-TZVPP, plus MP2's change on going to def2-QZVPP. It isn't extrapolated to a complete basis. Transition metals' outer s and p shells, and the d shells of Ga to Br and In to I, are correlated in these valence bases with no counterpoise correction, which overbinds their saddles and complexes (by up to 26 kJ/mol, or 39%, in a few tests in MP2).", "thermal_terms": "Ideal gases at 1 bar, of rigid rotors with unscaled harmonic vibrations, each in one conformer. The entropy of modes under about 100 cm⁻¹ is damped by Grimme's formula. All the methods share these terms.", "rates": "Transition-state theory from the free reactants over each saddle, with Eckart's tunnelling. That is in series with their meeting, as hard spheres 5 Å across, and with the products' parting, by detailed balance with such a meeting (or for a single product, with its falling apart at kT/h). They're forward rates, in the limit of high pressure, with any complex in a steady state. An error of 10 kJ/mol changes one eightfold at 300 °C. The shared entropies' error can be tenfold too, and isn't in the spread."}, "known_errors": ["Against measurements on small molecules, ωB97M-V missed three of our five marks. Its reaction enthalpies are off by 7 kJ/mol on average (8%) in 27 cases with no transition metal, which passed, and by 20 (24%) in 14 with one, which missed. Its 16 rates of abstraction are off threefold on average, which passed. Its 12 other rates are off twentyfold, and their changes between like cases by 106%, which missed. The worst are its only two of transition metals: Ti(NMe2)4 with NH3 is ten million times too slow, for no known reason, and Fe(CO)4 with H2, which changes spin, 20,000 times too fast. Its 20 activation energies are off by 7 kJ/mol (42%), which missed. In that order CCSD(T), which lacks that Ti case, is off by 6%, 16%, elevenfold, eightfold and 21%. Four more cases have no calculated rate. Nearly all the rates are of silanes and germanes, and none is of Mo, W, Ru, Rh or Ir, nor of an exchange between centres, a silylation, an addition to an oxo or a transfer of O.", "In 47 random cases with a rate, most of them small, a separate search from other random starts gave one over ten times higher in 1 (2%), by 300,000 times, and over ten times lower in 2.", "DFT refines only the potential's lowest saddle for a stage, unless that fails. "], "molecules": {"TaBr2I3": {"spin": "singlet", "reacting_bonds": ["Ta–Br 2.46 Å, order 1.16"], "charges_e": ["Ta +0.39"], "dipole_D": 0.01, "symmetry_number": 6}, "HI": {"spin": "singlet", "reacting_bonds": ["H–I 1.61 Å, order 0.99"], "dipole_D": 0.51, "symmetry_number": 1}, "TaBrI4": {"spin": "singlet", "reacting_bonds": ["Ta–I 2.61 Å, order 1.26"], "charges_e": ["Ta +0.36"], "dipole_D": 0.27, "symmetry_number": 3}, "HBr": {"spin": "singlet", "reacting_bonds": ["H–Br 1.42 Å, order 0.99"], "dipole_D": 0.95, "symmetry_number": 1}}, "reaction_enthalpy_at_298_K_kJ_mol": {"ωB97M-V": 17.2, "PW6B95-D3(BJ)": 11.4, "PBE0-D3(BJ)": 11.7, "r²SCAN-D4": 16.5, "CCSD(T)": 10.5, "range": "6.7 kJ/mol, 50% of their mean size", "signs": "agree"}, "of_which_zero_point_kJ_mol": 1.3, "reaction_entropy_at_298_K_J_mol_K": 3.8, "ωB97M-V_reaction_free_energy_at_1_bar_kJ_mol": {"100 °C": 15.9, "200 °C": 15.7, "300 °C": 15.6, "400 °C": 15.4}, "paths": [{"whole_spin": "singlet", "tries": 192, "path": "The lowest found. A lower one may exist.", "stages": [{"saddle_between": "the reactants' complex and the products' complex, by descents in DFT", "imaginary_mode_cm-1": "522i", "enthalpy_over_the_free_reactants_at_298_K_kJ_mol": {"ωB97M-V": 34.0, "PW6B95-D3(BJ)": 16.1, "PBE0-D3(BJ)": 12.4, "r²SCAN-D4": 20.8, "CCSD(T)": 19.1, "range": "21.6 kJ/mol, 105% of their mean size", "signs": "agree"}, "of_which_zero_point_kJ_mol": -3.5, "entropy_at_298_K_J_mol_K": -148.0, "parting": ["Ta–Br 2.70 Å, order 0.66", "H–I 1.84 Å, order 0.51"], "forming": ["Ta–I 2.91 Å, order 0.66", "H–Br 1.74 Å, order 0.39"], "charge_on_the_first_reactants_atoms_e": -0.04, "structure_Å": "Ta 0.00 0.00 0.00; Br -1.23 -0.01 2.41; Br 0.82 0.50 -2.20; I 1.83 1.47 1.22; I -2.26 -1.07 -0.88; I 1.13 -2.27 0.53; I -1.55 2.47 0.03; H -1.68 1.42 1.54"}]}], "rates": {"°C": [100, 200, 300, 400], "log10_rate_constant_cm3_per_molecule_and_s": {"ωB97M-V": [-18.9, -17.8, -17.0, -16.4], "PW6B95-D3(BJ)": [-16.4, -15.8, -15.3, -15.0], "PBE0-D3(BJ)": [-15.8, -15.4, -15.0, -14.7], "r²SCAN-D4": [-17.0, -16.3, -15.8, -15.4], "CCSD(T)": [-16.8, -16.1, -15.6, -15.3], "range": [3.1, 2.4, 2.0, 1.7]}, "ωB97M-V_log10_chance_per_collision": [-9.2, -8.1, -7.4, -6.9], "ωB97M-V_limited_at_300_°C_by": "a saddle", "ωB97M-V_tunnelling_factor_at_the_highest_saddle": [1.2, 1.1, 1.1, 1.1]}, "run_times": ["search over shapes, conformers and spins, with the learned potential OrbMol-v2, 4 runs (2 to 6 atoms): 7 to 18 s each on 4 vCPUs (AMD EPYC, Intel Xeon).", "ωB97X-D3(BJ) relaxations and vibrations, and single points in four functionals, in PySCF, 2 runs (6 atoms): 2,073 to 3,696 s each on 8 vCPUs (Intel Xeon).", "ωB97X-D3(BJ) relaxations and vibrations, and single points in four functionals, in PySCF, 2 runs (2 atoms): 10 to 11 s each on 4 vCPUs (AMD EPYC).", "search for a reaction's path, with the learned potential OrbMol-v2, 2 runs (8 atoms): 159 to 203 s each on 16 vCPUs (AMD EPYC, Intel Xeon).", "ωB97X-D3(BJ) saddle search and vibrations, and single points in four functionals, in PySCF (8 atoms): 2,652 s on 16 vCPUs (AMD EPYC).", "CCSD(T) in a triple-zeta basis, and MP2 in that and a quadruple-zeta one, in PySCF, 3 runs (6 to 8 atoms): 3,444 to 7,697 s each on 32 vCPUs (AMD EPYC, Intel Xeon).", "CCSD(T) in a triple-zeta basis, and MP2 in that and a quadruple-zeta one, in PySCF, 2 runs (2 atoms): 5 to 6 s each on 4 vCPUs (AMD EPYC)."]}